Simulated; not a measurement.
{"formula": "La13Gd3O24", "space_group": "P1", "property": "refractive index and optical absorption", "method": {"name": "r²SCAN by independent particles, moved to HSE06's gap, without excitons, local fields, phonons or spin–orbit coupling", "program": "dft", "known_error": "We have no test on magnets, and in our tests on 54 other crystals with direct gaps over 1.2 eV, it missed the refractive index measured below the gap by 3% on average."}, "notes": ["In a magnet one shift for all transitions is crude, and those within an ion's own shell, which colour many such crystals, are missing. r²SCAN misplaces the f levels of La and Gd, so the transitions from or to them are unreliable.", "The remaining notes are on the crystal's structure and ground state.", "The gap in r²SCAN is typically 20 to 30% too narrow, by our tests.", "r²SCAN can choose the wrong magnetic order, or give one to a crystal that really has none."], "caution": "The crystal's structure or ground state is in some doubt; see the notes after the results.", "values": {"refractive_index_at_long_wavelengths": 1.95, "electronic_permittivity": 3.79, "refractive_index_at_589_nm": 1.98, "birefringence_at_long_wavelengths": 0.001, "birefringence_at_589_nm": 0.002, "abbe_number": 37, "onset_of_direct_absorption_at_1_per_μm_eV": 5.26, "onset_above_band_gap_eV": 0.21, "onset_of_direct_absorption_at_10_per_μm_eV": 5.72, "direct_absorption_at_589_nm_per_μm": 0, "efficiency_of_an_ideal_solar_cell_0.5_μm_thick_by_direct_absorption_percent": 0.0}, "structure": {"cell": {"a": 9.745, "b": 9.745, "c": 9.749, "alpha": 109.39, "beta": 109.36, "gamma": 109.35}, "sites": [["La", "1a", 0, 0, 0], ["La", "1a", 0.0005, 0.5007, 0.4927], ["La", "1a", 0.2488, 0.7742, 0.0276], ["La", "1a", 0.2489, 0.2748, 0.5248], ["La", "1a", 0.2789, 0.0292, 0.8045], ["La", "1a", 0.4693, 0.7459, 0.7748], ["La", "1a", 0.4973, 0.0503, 0.551], ["La", "1a", 0.5256, 0.3094, 0.2746], ["La", "1a", 0.7203, 0.5273, 0.7506], ["La", "1a", 0.7492, 0.776, 0.5222], ["La", "1a", 0.7522, 0.2866, 0.0269], ["La", "1a", 0.7782, 0.0241, 0.3004], ["La", "1a", 0.9761, 0.2516, 0.7779], ["Gd", "1a", 0.0293, 0.8047, 0.2744], ["Gd", "1a", 0.2201, 0.5291, 0.2443], ["Gd", "1a", 0.5002, 0.5598, 0.0589], ["O", "1a", 0.0102, 0.0403, 0.2595], ["O", "1a", 0.0168, 0.0185, 0.7565], ["O", "1a", 0.0198, 0.2902, 0.5615], ["O", "1a", 0.2115, 0.7495, 0.7576], ["O", "1a", 0.2297, 0.509, 0.9939], ["O", "1a", 0.2297, 0.0236, 0.5431], ["O", "1a", 0.2631, 0.5182, 0.4894], ["O", "1a", 0.2766, 0.0447, 0.0642], ["O", "1a", 0.282, 0.7966, 0.2931], ["O", "1a", 0.4762, 0.5417, 0.2919], ["O", "1a", 0.4799, 0.2653, 0.489], ["O", "1a", 0.4875, 0.5051, 0.8005], ["O", "1a", 0.5063, 0.3136, 0.0145], ["O", "1a", 0.5165, 0.8081, 0.0539], ["O", "1a", 0.5218, 0.0123, 0.788], ["O", "1a", 0.7129, 0.0063, 0.5111], ["O", "1a", 0.7232, 0.7881, 0.768], ["O", "1a", 0.7372, 0.2401, 0.2523], ["O", "1a", 0.762, 0.313, 0.7924], ["O", "1a", 0.7763, 0.7546, 0.2736], ["O", "1a", 0.7856, 0.5458, 0.5358], ["O", "1a", 0.9806, 0.7382, 0.0068], ["O", "1a", 0.9862, 0.5534, 0.2656], ["O", "1a", 1.0008, 0.2607, 0.0472]], "relaxed_in": "r²SCAN", "starting_structure": "a guess, made by putting other elements into another crystal's structure, and relaxing or resizing it with learned potentials"}, "ground_state": {"method": "r²SCAN", "program": "dft", "energy_above_hull_meV_per_atom": 10, "magnetic_order": "ferrimagnetic", "kind_of_order_is_decided_in_this_method": false}, "notes_on_the_results": {"notes": ["Every transition is moved up by 1.08 eV, which makes the least direct gap 5.12 eV, as in HSE06. The band gap in HSE06 is 5.05 eV, and without phonons nothing is absorbed between the two.", "The transition across r²SCAN's least direct gap, at Γ, is weak: its Kane energy 2|p|²/m is 0.79 eV, as a mean over polarisations. That is summed over the 3 transitions within about 0.03 eV of the lowest. The first transition at that point whose mean Kane energy is 1 eV or more lies 0.97 eV higher.", "The polarisations' onsets lie close together: their spread, from where one reaches 1 per μm to where all do, is 0.07 eV.", "Up to 12 eV, the mean ε₂, smoothed, has peaks of 5.3 at 7.5 eV and 5.7 at 10.5 eV.", "The onsets share the error of HSE06's gap. In our tests on crystals other than halides to which it gave 4 to 6 eV, HSE06 missed 14 measured band gaps by 0.4 eV on average, nearly always too narrow, and 28 edges of absorption by as much, either way.", "The remaining notes are on the crystal's structure and ground state.", "The magnetic order is undecided, since the lowest states are too close to rank with confidence."]}, "run_times": {"this_property": ["HSE06 single point with band energies (40 atoms, 8 k-points, bands at 4 k-points, spin-polarised): 2.2 min on 32 vCPUs (AMD EPYC).", "r²SCAN single point with independent-particle optics, 2 runs (40 atoms, 4×4×4 k-mesh, spin-polarised): 13 min (1 k-point for the optics, 269 empty bands) and 2.7 h (333 empty bands) on 16 vCPUs (AMD EPYC).", "Together these used 47 vCPU-hours."]}}